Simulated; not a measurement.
{"series": "Adsorption of the compounds MF3 on α-cristobalite SiO₂(101) with 4.9 Si–CH₃ per nm²", "what_changes": "the central atom M", "about": "These values are gathered from the members' own records, and the series may have further members that aren't given here. A pair of members is compared in the methods that have both. The methods disagree on it if two put it in opposite orders, each by more than any stated margin, and it's otherwise too close to tell if one is within that margin. Signs are counted likewise. A percentage is null where the mean size is within the margin. Agreement between methods doesn't show that they're right.", "quantities": [{"quantity": "adsorption energy, in eV", "methods_and_checks": ["Plane-wave PAW DFT, with one adsorbate in a periodic slab's cell. A learned potential proposed the poses, r²SCAN+rVV10 relaxed the best, and the other functionals took its lowest structure, which they relaxed again on metals and left as it was elsewhere, so another form may be lower in them. Each value is for the lowest structure found in which the adsorbate stays whole, counted from the clean slab and the free adsorbate, and is negative for binding. A member that reacted in every start, or in effect in its lowest structure, is missing. Reactions weren't searched for and no barrier was calculated, so a member with no remark on a lower product may be only metastable too. Members can also differ in their cell, as each one's coverage shows, and unlike surfaces in their slab's thickness and in how fully they're ended."], "members": [{"member": "BF3", "note": "0.6 per nm²; no bond to the surface; its class is unchecked against measurements", "r²SCAN+rVV10": -0.28, "rev-vdW-DF2": -0.16, "RPBE-D3": -0.12, "HSE06-D3": -0.16, "ωB97M-V": -0.26}, {"member": "NF3", "note": "0.6 per nm²; no bond to the surface; the search also met a lower product of a reaction, at -3.46 eV in r²SCAN+rVV10; its class is unchecked against measurements", "r²SCAN+rVV10": -0.2, "rev-vdW-DF2": -0.14, "RPBE-D3": -0.1, "HSE06-D3": -0.11, "ωB97M-V": -0.19}, {"member": "ClF3", "note": "0.6 per nm²; no bond to the surface; the search also met a lower product of a reaction, at -4.85 eV in r²SCAN+rVV10; its class is unchecked against measurements", "r²SCAN+rVV10": -0.47, "rev-vdW-DF2": -0.42, "RPBE-D3": -0.34, "HSE06-D3": -0.29, "ωB97M-V": -0.36}], "agreement": {"margin": 0.05, "all methods": {"on_each_member's_sign": {"agree": 3, "disagree": 0}, "on_each_pair's_order": {"agree": 2, "disagree": 0, "too_close_to_tell": 1}}, "rev-vdW-DF2 against r²SCAN+rVV10": {"on_each_member's_sign": {"agree": 3, "disagree": 0}, "on_each_pair's_order": {"agree": 2, "disagree": 0, "too_close_to_tell": 1}, "mean_difference": 0.0767, "mean_absolute_difference_as_percent_of_the_mean_size": 24.2, "mean_absolute_difference_in_changes_between_members_as_percent_of_their_mean_size": 25.9}, "RPBE-D3 against r²SCAN+rVV10": {"on_each_member's_sign": {"agree": 3, "disagree": 0}, "on_each_pair's_order": {"agree": 2, "disagree": 0, "too_close_to_tell": 1}, "mean_difference": 0.13, "mean_absolute_difference_as_percent_of_the_mean_size": 41.1, "mean_absolute_difference_in_changes_between_members_as_percent_of_their_mean_size": 22.2}, "HSE06-D3 against r²SCAN+rVV10": {"on_each_member's_sign": {"agree": 3, "disagree": 0}, "on_each_pair's_order": {"agree": 2, "disagree": 0, "too_close_to_tell": 1}, "mean_difference": 0.13, "mean_absolute_difference_as_percent_of_the_mean_size": 41.1, "mean_absolute_difference_in_changes_between_members_as_percent_of_their_mean_size": 33.3}, "ωB97M-V against r²SCAN+rVV10": {"on_each_member's_sign": {"agree": 3, "disagree": 0}, "on_each_pair's_order": {"agree": 3, "disagree": 0}, "mean_difference": 0.0467, "mean_absolute_difference_as_percent_of_the_mean_size": 14.7, "mean_absolute_difference_in_changes_between_members_as_percent_of_their_mean_size": 37.0}}}]}